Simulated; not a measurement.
{"formula": "Fr2ICl", "space_group": "R-3m", "property": "Bader charges", "method": {"name": "r²SCAN+rVV10, with Bader's analysis of the density", "program": "our DFT code", "known_error": "In our tests on over 100 crystals, our DFT code's and VASP's mean charges of an element differed by 0.01 e in the median, and by about 0.3 e at most, in perchlorates, where our DFT code's match a calculation with all the electrons."}, "notes": ["A Bader charge is not an oxidation state: in a salt it's usually smaller, and in an alloy it also counts how the atoms share the space.", "Our own script averages the atoms' charges, and gives any maximum of the density on a bond between two like atoms of a non-metal or metalloid to those atoms.", "The values leave out spin–orbit coupling.", "The remaining notes are on the crystal's structure and ground state.", "Nearly all the compounds of Fr from which the hull is built are copies of like elements' compounds, so a missing competing phase is likelier than usual.", "The gap of a halide in r²SCAN+rVV10 is typically 25 to 35% too narrow, by our tests.", "With spin–orbit coupling a gap in r²SCAN+rVV10 is usually too narrow, so it needn't be nearer the real one than the gap without."], "structure": {"cell": {"a": 5.25, "c": 25.731}, "sites": [["Fr", "6c", 0, 0, 0.2396], ["I", "3a", 0, 0, 0], ["Cl", "3b", 0, 0, 0.5]], "relaxed_in": "r²SCAN+rVV10", "starting_structure": "a guess, made by putting other elements into another crystal's structure, with its cell estimated from like compounds, by learned potentials and a fit to DFT's volumes"}, "values": {"mean_charges_e": {"Fr": 0.84, "I": -0.81, "Cl": -0.87}, "mean_basin_volumes_Å3": {"Fr": 46.4, "I": 62.5, "Cl": 40.5}}, "ground_state": {"method": "r²SCAN+rVV10", "program": "our DFT code", "energy_above_hull_meV_per_atom": 60, "magnetic_order": "none"}, "notes_on_the_results": {"notes": ["The basins leave out 4% of the cell, where the density is under 0.001 electrons per bohr³."]}, "run_times": {"this_property": ["Our DFT code, r²SCAN+rVV10 single point with Bader charges (4 atoms, 196 k-points): 12 s on 4 vCPUs (AMD EPYC)."]}}